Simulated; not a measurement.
{"subject": "a clean grain boundary", "material": "IrAl (CsCl type)", "boundary": "Σ3 (44-5)/(-2-27)[1-10] asymmetric tilt boundary", "method": "Plane-wave PAW DFT in our DFT code, at 0 K, without vibrations or spin–orbit coupling. The cell is a periodic bicrystal of 130 atoms, with two equivalent boundaries about 13 Å apart. r²SCAN relaxed its atoms (to 0.01 eV/Å, from a shaken start in place of the program's test for saddles) and its third vector, with the other two held at r²SCAN's bulk lattice. The boundary's energy is the bicrystal's excess over the perfect crystal, on the same k-points in the plane. The work of separation is the energy to part one boundary into two faces in the same repeat, so it has no plastic work and no larger reconstruction. The faces are as the cut leaves them, and may keep part of the boundary. r²SCAN relaxed the faces on a coarser mesh, and their energy is on the bicrystal's. The values in PBEsol and RPBE are single points on r²SCAN's structures, scaled evenly to each method's own bulk volume. The bicrystal's mesh has 56 k-points, a Gaussian smearing of 0.15 eV is extrapolated to none, and the smooth cutoff's middle is 570 eV in r²SCAN, 450 eV in PBEsol and 450 eV in RPBE. The search for lower electronic states was on for these energies.", "search": "Potentials only proposed the structures. 2,983 trials, many with annealing, varied the grains' slide and the boundary's number of atoms, in one coincidence cell alone, at the crystal's own composition. Most ran on the learned potential NEP89, and the learned potential PET-MAD ranked the best. The first two searches, which were independent, ended on the same energy. r²SCAN relaxed 3 candidates, and this is the lowest that ended soundly, or the simplest within 0.003 J/m² plus 0.7% of it. The cut is the weakest that the potential found among 105 flat and wavy ones, with the two weakest compared in r²SCAN.", "lab_check": "Our energies of conducting compounds' boundaries have no lab check, as we found no usable measurement.", "our_tests": "These are of samples from all our crystals. Of 62 boundaries searched again, about three times as long and from other seeds, 4 fell by 3 to 5% in energy and no other by over 1%. In 30, grains 1.7 times as thick changed the energy by 1.3% on average (at most 6.5%), and the excess volume by 0.03 Å (10% of its mean). Relaxing 13 again, with no symmetry and the program's own tolerances and test for saddles, left 12 within 0.5%, while one grain of the other transformed. On six, VASP's r²SCAN was within 3% of our DFT code's in the work of separation, and in the energy within 4%, or 0.003 J/m² for a twin of 0.02.", "doubts": ["Its work of separation is an upper bound, as a larger repeat or a further search may find a weaker cut."], "geometry": {"disorientation_deg": 60.0, "lower_grain's_directions": {"x": "[1-10]", "y": "[-5-5-8]"}, "r²SCAN_lattice_constants_A": [2.994, 2.994, 2.994], "in_series": ["the misorientation of the (111) twin, on other planes through [1-10], at 76.7° (the plane's inclination to (111))"]}, "boundary_energy_J_m2": {"r²SCAN": 0.831, "PBEsol": 0.817, "RPBE": 0.696}, "work_of_separation_J_m2": {"r²SCAN": 4.3, "PBEsol": 4.47, "RPBE": 3.57}, "agreement": "The methods agree on the sign of the boundary's energy, and span 16% of r²SCAN's value. The methods agree on the sign of the work of separation, and span 21% of r²SCAN's value.", "r²SCAN_form": {"about": "A bond joins unlike atoms within 3.24 Å, so any between like atoms go uncounted. An atom is disturbed if its nearest shells, of twelve or more atoms, lie, as a root mean square, over a tenth of the shortest bond from their places in either grain. A hole's radius is the distance from its middle to the nearest nucleus. Counts are for one boundary.", "excess_volume_A3_per_A2": 0.4, "repeat_in_coincidence_cells": 1, "repeat's_area_A2": 67.7, "the_boundary's_plane_is": "no mirror or glide plane", "disturbed_atoms_per_nm2": 34.0, "net_bonds_missing_per_nm2": 14.8, "bonds_cut_in_separation_per_nm2": 25.1, "shortest_distances_A": {"bicrystal": {"Al–Al": 2.63, "Al–Ir": 2.47, "Ir–Ir": 2.7}, "bulk": {"Al–Al": 2.99, "Al–Ir": 2.59, "Ir–Ir": 2.99}}, "roomiest_hole's_radius_A": {"bicrystal": 2.42, "bulk": 1.67}}, "r²SCAN_sites": {"about": "The 12 most disturbed of the boundary's unlike sites, and then the bulk's.", "columns": ["element", "height_over_the_boundary_A", "in_each_repeat", "bonds", "shortest_bond_A", "mean_bond_A", "voronoi_volume_A3", "bader_charge_e"], "rows": [["Al", -0.34, 1, 8, 2.55, 2.63, 14.2, 2.27], ["Al", 0.83, 1, 8, 2.47, 2.64, 14.1, 2.28], ["Ir", 0.27, 1, 8, 2.58, 2.63, 14.1, -2.69], ["Ir", -0.92, 1, 8, 2.54, 2.58, 13.7, -3.37], ["Al", -1.39, 1, 6, 2.56, 2.63, 17.4, 2.14], ["Ir", 0.61, 1, 7, 2.5, 2.68, 15.6, -2.39], ["Al", -0.92, 1, 9, 2.5, 2.76, 15.8, 2.19], ["Ir", 1.56, 1, 6, 2.47, 2.53, 13.9, -2.15], ["Al", 0.47, 1, 6, 2.47, 2.62, 15.5, 2.18], ["Ir", -0.25, 1, 6, 2.49, 2.63, 14.7, -1.66], ["Ir", -2.13, 1, 7, 2.53, 2.55, 13.6, -2.76], ["Al", 1.13, 1, 6, 2.56, 2.65, 15.4, 2.2], ["Ir", "bulk", null, 8, 2.59, 2.59, 13.4, -2.33], ["Al", "bulk", null, 8, 2.59, 2.59, 13.4, 2.33]]}, "r²SCAN_other_forms": [{"repeat_in_coincidence_cells": 1, "boundary_energy_J_m2": 1.014, "excess_volume_A3_per_A2": 0.24}, {"repeat_in_coincidence_cells": 1, "boundary_energy_J_m2": 1.029, "excess_volume_A3_per_A2": 0.18}], "r²SCAN_structure": {"about": "The relaxed bicrystal, in Cartesian Å. One boundary lies at z = 13.29, and the other at about -1.", "cell": [[4.234, 0.0, 0.0], [-2.117, 15.981, 0.0], [2.117, -0.311, 26.581]], "atoms": ["Al 1.06 10.94 0.15", "Ir 1.06 1.25 0.21", "Ir 3.18 4.89 0.52", "Al -1.06 14.67 0.72", "Ir 1.06 8.49 0.90", "Al 3.18 2.38 1.09", "Ir -1.06 12.13 1.30", "Al 1.06 6.02 1.48", "Ir 1.06 15.83 1.71", "Al -1.06 9.66 1.72", "Ir 1.06 3.50 2.13", "Al 1.06 13.27 2.21", "Ir 3.18 7.12 2.49", "Al 1.06 0.98 2.69", "Ir 1.06 10.75 2.83", "Al 3.18 4.63 3.08", "Ir -1.06 14.45 3.28", "Al 1.06 8.26 3.42", "Ir 3.18 2.11 3.70", "Al -1.06 11.89 3.78", "Ir 1.06 5.74 4.09", "Al 1.06 15.56 4.24", "Ir 3.18 9.38 4.42", "Al 1.06 3.23 4.69", "Ir 1.06 13.02 4.80", "Al 3.18 6.87 5.04", "Ir 1.06 0.71 5.26", "Al 1.06 10.50 5.38", "Ir 3.18 4.35 5.68", "Al -1.06 14.15 5.81", "Ir 1.06 7.99 6.03", "Al 3.18 1.84 6.25", "Ir 3.18 11.63 6.37", "Al 1.06 5.48 6.67", "Ir 1.06 15.27 6.79", "Al 3.18 9.11 7.01", "Ir 1.06 2.96 7.25", "Al 1.06 12.75 7.37", "Ir 3.18 6.61 7.63", "Al 1.06 0.43 7.81", "Ir 1.06 10.24 7.96", "Al 3.18 4.09 8.28", "Ir -1.06 13.87 8.36", "Al 1.06 7.73 8.63", "Ir 3.18 1.53 8.77", "Al 3.18 11.35 8.97", "Ir 1.06 5.23 9.22", "Al 1.06 15.00 9.36", "Ir 3.18 8.87 9.56", "Al 1.06 2.71 9.84", "Ir 1.06 12.48 9.92", "Al 3.18 6.32 10.33", "Ir 1.06 0.15 10.35", "Al 1.06 9.96 10.57", "Ir 3.18 3.85 10.76", "Al 3.18 13.60 10.97", "Ir 1.06 7.49 11.16", "Al 3.18 1.32 11.33", "Ir 3.18 11.09 11.53", "Ir 1.06 14.73 11.84", "Al 1.06 5.05 11.90", "Al 3.18 8.25 12.37", "Ir 1.06 2.52 12.37", "Al 1.06 12.18 12.50", "Al 1.06 0.03 12.95", "Ir 1.06 9.64 13.05", "Ir 3.18 13.51 13.56", "Al 3.18 2.32 13.76", "Ir 1.06 6.67 13.90", "Al 3.18 10.99 14.12", "Al 1.06 4.16 14.42", "Ir 1.06 15.54 14.43", "Ir 3.18 8.63 14.85", "Al 1.06 13.03 15.03", "Al 3.18 6.00 15.04", "Ir 1.06 1.53 15.14", "Ir 1.06 10.52 15.66", "Al 3.18 14.98 15.74", "Ir 3.18 3.53 15.91", "Al 1.06 7.98 16.09", "Ir 3.18 12.47 16.39", "Al 3.18 1.00 16.51", "Ir 1.06 5.48 16.68", "Al 3.18 9.95 16.99", "Ir 1.06 14.44 17.18", "Al 1.06 2.95 17.27", "Ir 3.18 7.43 17.52", "Al 1.06 11.91 17.77", "Ir 5.29 0.42 17.93", "Al 3.18 4.92 18.06", "Ir 1.06 9.39 18.38", "Al 3.18 13.86 18.54", "Ir 3.18 2.37 18.70", "Al 1.06 6.87 18.89", "Ir 3.18 11.34 19.18", "Al 3.18 -0.16 19.32", "Ir 1.06 4.33 19.46", "Al 3.18 8.80 19.75", "Ir 1.06 13.30 19.93", "Al 5.29 1.81 20.09", "Ir 3.18 6.28 20.25", "Al 1.06 10.75 20.58", "Ir 3.18 15.25 20.70", "Al 3.18 3.76 20.87", "Ir 1.06 8.25 21.11", "Al 3.18 12.72 21.36", "Ir 3.18 1.23 21.46", "Al 1.06 5.72 21.64", "Ir 3.18 10.19 21.95", "Al 1.06 14.67 22.12", "Ir 5.29 3.20 22.25", "Al 3.18 7.69 22.55", "Ir 1.06 12.14 22.72", "Al 5.29 0.69 22.89", "Ir 3.18 5.15 22.98", "Ir 3.18 14.14 23.49", "Al 1.06 9.67 23.59", "Al 3.18 2.64 23.61", "Ir 1.06 7.05 23.78", "Ir 3.18 0.13 24.21", "Al 3.18 11.51 24.22", "Al 5.29 4.68 24.51", "Ir 3.18 9.00 24.73", "Al 1.06 13.35 24.87", "Ir 5.29 2.16 25.07", "Ir 3.18 6.03 25.59", "Al 3.18 15.64 25.69", "Al 3.18 3.49 26.14", "Al 5.29 7.42 26.26", "Ir 3.18 13.15 26.26"]}, "run_times": ["search for the boundary's low forms, on the learned potential NEP89 (in LAMMPS) and the learned potential PET-MAD, 2 runs: 1,406 to 1,504 s each on 16 vCPUs (AMD EPYC, Intel Xeon).", "r²SCAN relaxation of the bulk, in our DFT code (2 atoms): 16 s on 16 vCPUs (AMD EPYC).", "r²SCAN relaxation of one form of the boundary, with single points of it and of the perfect crystal, in our DFT code, 3 runs (130 to 138 atoms): 422 to 516 s each on 32 vCPUs (AMD EPYC).", "r²SCAN single points of the bicrystal and the perfect crystal, in our DFT code, 3 runs (130 to 138 atoms): 3,395 to 3,686 s each on 32 vCPUs (AMD EPYC).", "search for the weakest cut, on the learned potential PET-MAD (130 atoms): 125 s on 16 vCPUs (AMD EPYC).", "r²SCAN relaxation and single point of the cleaved cell, in our DFT code, 2 runs (130 atoms): 1,244 to 1,283 s each on 32 vCPUs (AMD EPYC).", "PBEsol relaxation of the bulk, in our DFT code (2 atoms): 14 s on 16 vCPUs (AMD EPYC).", "PBEsol single points of the bicrystal and the perfect crystal, in our DFT code (130 atoms): 978 s on 32 vCPUs (AMD EPYC).", "PBEsol single point of the cleaved cell, in our DFT code (130 atoms): 377 s on 32 vCPUs (AMD EPYC).", "RPBE relaxation of the bulk, in our DFT code (2 atoms): 12 s on 16 vCPUs (AMD EPYC).", "RPBE single points of the bicrystal and the perfect crystal, in our DFT code (130 atoms): 1,432 s on 32 vCPUs (AMD EPYC).", "RPBE single point of the cleaved cell, in our DFT code (130 atoms): 290 s on 32 vCPUs (AMD EPYC)."]}